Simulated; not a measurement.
{"material": "I4₁/amd MoB(001) on Pnma Sr₃SiO(010)", "family": "metals on semiconductors and insulators", "design": {"substrate": "Sr3SiO", "film": "MoB", "fit": 1}, "method": "One abrupt interface between two stoichiometric slabs in vacuum, at 0 K, with the film strained to the substrate. Each crystal was relaxed beforehand in r²SCAN+rVV10 in VASP. The learned potential PET-MAD ranked its faces and endings, and with D3 chose the arrangement, and but for a ferromagnet set the film's thinning and inner displacements and each slab's far face, which DFT holds as they are. r²SCAN+rVV10 in our DFT code (PAW, 480 eV, dipole correction) relaxed up to 6 Å on each side of the interface, and the same atoms of each slab alone, for up to three pairs of endings. The values are those of the pair with the highest work of separation less what its two cuts cost in the potential. Band edges are those of the unstrained bulk crystals in HSE06, plus any spin–orbit shift from r²SCAN in VASP, lined up by the atoms' potentials in each slab's middle, and followed to the interface along any field there.", "check_against_measurements": {"summary": "The barriers were compared with published measurements on 249 pairs, whatever face was measured and with a pair's two barriers related by its measured gap, and were 0.45 eV off for electrons and 0.53 for holes (root mean square), with the largest misses on wide gaps. Their differences between two substrates under one metal beat predicting none, though for electrons only narrowly without the gaps of over 5 eV, but those between two metals on one substrate didn't: they were 0.44 eV off against 0.38, though 70% of those measured at 0.2 eV or more had the right sign. The works were compared with those of 62 pairs, mostly from liquid drops on ceramics or glass and then raised by 28% (the median by which the solid metals' calculated surface energies exceed their liquids' measured surface tensions), and were 0.76 J/m² too high on average, most of all on nitrides, SiC and diamond, and their differences were worse than predicting none (1.04 against 0.54 J/m²). The dipole is unchecked. Where two metals' barriers were calculated to differ by 0.65 eV or more, the measured difference was typically a third of that, so a ranking of metals is the calculation's, and may not hold in real contacts. The 25 electron barriers that were calculated at 0.6 eV or less, with 1.5 eV or more for holes, were 0.5 eV too low on average. About a fifth of the library was added after this comparison: most of its magnets, ordered alloys and semimetals, every crystal of over 24 atoms, and those with Pr, Nd or a noble gas. Eleven electron barriers with those metals, seven of them Cr's, were then 0.77 eV off, or 0.43 without Cr on BN, which was 2.2 eV too low. Three more were stopped unfinished.", "properties": {"electron barrier": {"bar": "missed, with an error in a change of substrate of 0.63 eV, against a bar of 0.40 and 1.31 for predicting no change", "least_change_taken_as_resolved": "0.65 eV"}, "hole barrier": {"bar": "missed, with an error in a change of substrate of 0.80 eV, against a bar of 0.40 and 1.71 for predicting no change", "least_change_taken_as_resolved": "0.8 eV"}}, "failed": {"a barrier's change between two metals on one substrate": "an error of 0.44 eV, against a bar of 0.40 and 0.38 for predicting no change", "work of separation": "an error in a change of 1.04 J/m², against a bar of 0.45 and 0.54 for predicting no change"}}, "warnings": ["Nothing tests whether the two crystals would react, or whether this interface could be grown. Other faces, endings or oxygen contents can give very different values."], "caution": "Some of these results are doubtful; see the notes after them.", "substrate": {"formula": "Sr3SiO", "space_group": "Pnma", "lattice_lengths_A": [7.107, 10.057, 7.12], "face": "(010)", "cells_in_the_ending": 1, "outer_planes_before_relaxing": "Sr₂O, Sr₂Si₂ at 2.5 Å", "hse06_gap_eV": 0.68, "spin_orbit_coupling_included": true, "bare_ionisation_energy_eV": 2.27, "bare_electron_affinity_eV": 1.59}, "film": {"formula": "MoB", "space_group": "I4_1/amd", "lattice_lengths_A": [3.115, 3.115, 16.951], "face": "(001)", "cells_in_the_ending": 1, "outer_planes_before_relaxing": "B, Mo at 0.7 Å, Mo at 2.5 Å", "bare_work_function_eV": 4.69}, "fit": "5 cells of MoB(001) on 1 of Sr₃SiO(010), with [120] along [100], in 50.6 Å² and 110 atoms; the film is strained by +2.2% and +2.0% in the plane and −1.3% along its normal", "values": {"electron_barrier_eV": 0.95, "hole_barrier_eV": -0.27, "work_of_separation_J_per_m2": 1.46, "shortest_distance_across_A": 2.08, "interface_dipole_eV": 2.15}, "standard_errors": {"electron_barrier_eV": 0.27, "hole_barrier_eV": 0.27}, "definitions": {"electron_barrier_eV": "The substrate's conduction edge less the Fermi level.", "hole_barrier_eV": "The Fermi level less the substrate's valence edge.", "work_of_separation_J_per_m2": "The energy to part the interface into two relaxed slabs, with the film still strained.", "shortest_distance_across_A": "The shortest distance between an atom of the substrate and one of the film.", "interface_dipole_eV": "How far joining raises the film's levels against the substrate's, from where a common vacuum level puts them.", "standard_errors": "Rough allowances for tied endings, a field in a slab or charge in r²SCAN's bands. They aren't statistical, and leave out the method's own error."}, "search": ["the learned potential PET-MAD, with D3's dispersion, relaxed 32 placings, and has a work of separation of 1.51 J/m² for this one", "Sr₃SiO ends, before relaxing and in one cell of its face, in Sr₂O, Sr₂Si₂ at 2.5 Å", "MoB ends, before relaxing and in one cell of its face, in B, Mo at 0.7 Å, Mo at 2.5 Å"], "other_endings": [], "bonding": "shortest distance across 2.08 Å (Mo–O, the film's atom first); contacts within 1.17 times their covalent radii and 0.7 Å of both atoms' shortest: Mo–O 2.0 per nm² at 2.08 Å, B–Sr 7.9 per nm² at 2.73–3.15 Å, Mo–Sr 4.0 per nm² at 3.26–3.32 Å", "structure": {"cell_A": [[7.107, 0.0, 0.0], [0.0, 7.12, 0.0], [0.0, 0.0, 51.2]], "symbols": "O Sr Sr Sr Sr Si Si Sr Sr O O Sr Sr Sr Sr Si Si Sr Sr O O Sr Sr Sr Sr Si Si Sr Sr O O Sr Sr Sr Sr Si Si Sr Sr O O Sr Sr Sr Sr Si Si Sr Sr O B Mo Mo B B Mo Mo B B Mo Mo B B Mo Mo B B Mo Mo B B Mo Mo B B Mo Mo B B Mo Mo B B Mo Mo B B Mo Mo B B Mo Mo B B Mo Mo B B Mo Mo B B Mo Mo B B Mo Mo B", "substrate_atoms": 50, "positions_from_the_learned_potential_A": [[3.63, 3.91, 6.65], [2.03, 5.37, 6.91], [5.49, 5.0, 6.85], [7.01, 0.6, 8.97], [3.47, 2.8, 8.69], [3.83, 6.9, 9.0], [0.22, 3.66, 9.03], [5.52, 5.11, 11.12], [1.99, 5.5, 11.11], [0.02, 0.05, 11.44], [3.57, 3.51, 11.51], [1.6, 1.99, 11.79], [5.12, 1.58, 11.78], [0.04, 6.72, 13.98], [3.6, 3.96, 13.98], [3.44, 0.02, 13.98], [6.99, 3.54, 13.98], [5.15, 1.6, 16.21], [1.6, 1.96, 16.21], [3.55, 3.56, 16.5], [0.0, 0.0, 16.5], [1.95, 5.52, 16.79], [5.51, 5.16, 16.79], [7.06, 0.4, 19.01], [3.51, 3.16, 19.01], [3.67, 7.1, 19.01], [0.12, 3.58, 19.01], [5.51, 5.16, 21.23], [1.95, 5.52, 21.23], [0.0, 0.0, 21.52], [3.55, 3.56, 21.52], [1.6, 1.96, 21.81], [5.15, 1.6, 21.81], [0.04, 6.72, 24.04], [3.6, 3.96, 24.04], [3.44, 0.02, 24.04], [6.99, 3.54, 24.04], [5.16, 1.64, 26.3], [1.76, 1.86, 26.53], [3.58, 3.54, 26.35], [7.07, 7.11, 26.62], [1.92, 5.36, 26.92], [5.45, 5.06, 26.92], [6.72, 0.52, 29.09], [2.63, 1.78, 31.02], [3.7, 6.93, 28.91], [0.27, 3.49, 28.9], [5.38, 4.62, 30.95], [1.89, 5.28, 30.99], [3.43, 3.77, 31.72], [4.13, 1.62, 44.55], [3.42, 3.76, 44.22], [4.13, 1.63, 42.34], [3.42, 3.77, 41.74], [4.84, 3.05, 40.65], [4.13, 5.19, 39.97], [4.85, 3.05, 38.23], [4.12, 5.18, 37.55], [6.27, 2.35, 36.45], [5.51, 4.47, 35.85], [6.27, 2.31, 34.01], [5.59, 4.48, 33.66], [5.55, 4.47, 44.55], [4.84, 6.61, 44.22], [5.55, 4.48, 42.34], [4.84, 6.61, 41.74], [6.26, 5.9, 40.65], [5.55, 0.92, 39.97], [6.26, 5.9, 38.21], [5.55, 0.92, 37.53], [0.57, 5.18, 36.47], [6.96, 0.21, 35.83], [0.56, 5.18, 34.05], [6.98, 0.18, 33.53], [1.29, 3.05, 44.55], [0.58, 5.19, 44.22], [1.29, 3.05, 42.34], [0.58, 5.19, 41.74], [2.0, 4.48, 40.65], [1.29, 6.61, 39.97], [1.99, 4.47, 38.23], [1.29, 6.61, 37.53], [3.42, 3.76, 36.53], [2.72, 5.85, 35.84], [3.44, 3.77, 33.78], [2.7, 5.95, 33.62], [2.71, 5.9, 44.55], [2.0, 0.91, 44.22], [2.71, 5.9, 42.34], [2.0, 0.92, 41.74], [3.42, 0.2, 40.65], [2.71, 2.34, 39.97], [3.42, 0.2, 38.21], [2.71, 2.34, 37.55], [4.83, 6.62, 36.46], [4.13, 1.67, 35.84], [4.84, 6.63, 34.02], [4.14, 1.59, 33.61], [6.97, 0.2, 44.55], [6.26, 2.34, 44.22], [6.97, 0.2, 42.34], [6.26, 2.34, 41.74], [0.57, 1.63, 40.65], [6.97, 3.76, 39.97], [0.58, 1.63, 38.21], [6.98, 3.76, 37.52], [2.0, 0.9, 36.47], [1.33, 3.05, 35.83], [1.97, 0.9, 34.06], [1.24, 3.04, 33.59]], "relaxed_positions_A": [[3.63, 3.91, 6.65], [2.03, 5.37, 6.91], [5.49, 5.0, 6.85], [7.01, 0.6, 8.97], [3.47, 2.8, 8.69], [3.83, 6.9, 9.0], [0.22, 3.66, 9.03], [5.52, 5.11, 11.12], [1.99, 5.5, 11.11], [0.02, 0.05, 11.44], [3.57, 3.51, 11.51], [1.6, 1.99, 11.79], [5.12, 1.58, 11.78], [0.04, 6.72, 13.98], [3.6, 3.96, 13.98], [3.44, 0.02, 13.98], [6.99, 3.54, 13.98], [5.15, 1.6, 16.21], [1.6, 1.96, 16.21], [3.55, 3.56, 16.5], [0.0, 0.0, 16.5], [1.95, 5.52, 16.79], [5.51, 5.16, 16.79], [7.06, 0.4, 19.01], [3.51, 3.16, 19.01], [3.67, 7.1, 19.01], [0.12, 3.58, 19.01], [5.51, 5.16, 21.23], [1.95, 5.52, 21.23], [0.0, 0.0, 21.52], [3.55, 3.56, 21.52], [1.6, 1.96, 21.81], [5.15, 1.6, 21.81], [0.04, 6.72, 24.04], [3.6, 3.96, 24.04], [3.44, 0.02, 24.04], [6.99, 3.54, 24.04], [5.2, 1.68, 26.3], [1.8, 1.83, 26.52], [3.57, 3.55, 26.34], [7.07, 7.09, 26.64], [1.89, 5.33, 26.88], [5.41, 5.09, 26.9], [6.74, 0.47, 29.09], [2.53, 1.87, 30.97], [3.67, 6.99, 28.89], [0.28, 3.48, 28.91], [5.43, 4.6, 31.0], [1.95, 5.38, 31.01], [3.44, 3.8, 31.68], [4.13, 1.61, 44.54], [3.42, 3.74, 44.22], [4.13, 1.61, 42.34], [3.41, 3.75, 41.74], [4.83, 3.04, 40.65], [4.12, 5.17, 39.97], [4.84, 3.02, 38.23], [4.12, 5.17, 37.55], [6.27, 2.33, 36.45], [5.52, 4.44, 35.87], [6.27, 2.31, 33.98], [5.56, 4.46, 33.72], [5.55, 4.46, 44.54], [4.84, 6.59, 44.22], [5.55, 4.46, 42.34], [4.84, 6.6, 41.74], [6.26, 5.88, 40.65], [5.55, 0.9, 39.97], [6.26, 5.9, 38.21], [5.55, 0.9, 37.51], [0.56, 5.17, 36.46], [6.96, 0.19, 35.79], [0.56, 5.17, 34.02], [7.0, 0.17, 33.43], [1.28, 3.03, 44.54], [0.57, 5.17, 44.22], [1.28, 3.04, 42.34], [0.57, 5.17, 41.74], [1.99, 4.46, 40.65], [1.28, 6.59, 39.97], [1.98, 4.47, 38.23], [1.28, 6.6, 37.51], [3.42, 3.74, 36.49], [2.71, 5.84, 35.86], [3.43, 3.77, 33.76], [2.72, 5.92, 33.67], [2.71, 5.88, 44.54], [2.0, 0.9, 44.22], [2.7, 5.88, 42.34], [1.99, 0.9, 41.74], [3.41, 0.19, 40.65], [2.7, 2.32, 39.97], [3.41, 0.19, 38.21], [2.7, 2.33, 37.53], [4.83, 6.6, 36.45], [4.12, 1.65, 35.83], [4.84, 6.62, 33.98], [4.12, 1.59, 33.6], [6.97, 0.18, 44.54], [6.26, 2.32, 44.22], [6.97, 0.19, 42.34], [6.26, 2.32, 41.74], [0.57, 1.61, 40.65], [6.97, 3.75, 39.97], [0.57, 1.6, 38.2], [6.97, 3.75, 37.53], [2.0, 0.89, 36.44], [1.3, 3.06, 35.83], [1.98, 0.88, 34.02], [1.24, 3.05, 33.59]], "largest_force_eV_per_A": 0.046}, "notes_on_the_results": {"known_limit": "An outer plane is only partly filled on Sr₃SiO(010) (which keeps Sr₂O of a plane of Sr₄O₂). Such a face's bare levels may be far from a real surface's, and so may the line-up where the crystals hardly bond. The crystals have begun to react or mix, which the values include, where atoms have lost at least half of their shortest bonds to their own crystal and are bonded to the other: 1 Sr of Sr₃SiO (from O to B). Against measurements of liquid metals on crystals with a gap, this method's works of separation did worse than predicting no change. They are those of ideal, clean faces, and can be many times the measured ones, above all on diamond, SiC and nitrides.", "warnings": ["Alone, the slab of Sr₃SiO has states deep in its gap, as a face that isn't fully reconstructed does. Its bare levels, the dipole and the work may therefore be far from a real surface's.", "The Fermi level has reached r²SCAN's own valence band, whose carriers hold it back, so the barriers are less sure. The edges are read just behind the relaxed atoms.", "A negative barrier's size isn't reliable, since the edges were corrected after the charge had settled, and the k-mesh misses the band's extremum. It means that there is little or no barrier, and that the other is about the gap.", "The interface has rearranged, moving an atom of Sr in Sr₃SiO by 2.5 Å. The work includes that, and another search could end elsewhere."]}, "run_times": ["structure search with the learned potential PET-MAD and D3 (110 atoms): 202 s on 16 vCPUs (AMD EPYC).", "r²SCAN+rVV10 potentials and edges of a bulk crystal in our DFT code (20 atoms): 8 s on 16 vCPUs (AMD EPYC).", "HSE06 band edges of a bulk crystal in our DFT code (20 atoms): 11 s on 60 vCPUs (AMD EPYC).", "r²SCAN+rVV10 relaxation of a slab in our DFT code, 3 runs (50 to 110 atoms): 38 to 142 s each on 16 vCPUs (Intel Xeon).", "r²SCAN+rVV10 single point of a slab in our DFT code, 3 runs (50 to 110 atoms): 22 to 384 s each on 16 vCPUs (AMD EPYC)."]}